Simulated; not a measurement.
{"formula": "Fr2SiTe4", "space_group": "C2/m", "property": "relaxed structure and formation energy", "method": {"name": "r²SCAN+rVV10", "program": "dft", "known_error": "On compounds with a large volume per atom in our tests, it missed measured formation enthalpies by 0.06 eV per atom and volumes by 1.7% on average."}, "notes": ["The values with spin–orbit coupling rest on a further run, with no atom moved. All the others leave it out.", "The hull is built from a list of measured and predicted phases of these elements, in the same method. Most of those were relaxed by a learned potential and then loosely by DFT, which in a few left the potential's cell as it was.", "A label such as Fr1 counts that element's sites, in the structure's order.", "Nearly all the compounds of Fr from which the hull is built are copies of like elements' compounds, so a missing competing phase is likelier than usual.", "Francium has no stable isotope, so this crystal is radioactive.", "The gap in r²SCAN+rVV10 is typically 20 to 30% too narrow, by our tests.", "With spin–orbit coupling a gap in r²SCAN+rVV10 is usually too narrow, so it needn't be nearer the real one than the gap without."], "structure": {"cell": {"a": 16.526, "b": 8.182, "c": 10.827, "beta": 121.91}, "sites": [["Fr", "4i", 0.0929, 0, 0.3582], ["Fr", "4i", 0.3445, 0, 0.2219], ["Si", "4i", 0.3424, 0, 0.8003], ["Te", "4i", 0.1834, 0, 0.7718], ["Te", "4i", 0.3726, 0, 0.6023], ["Te", "8j", 0.094, 0.2496, 0.0363]], "relaxed_in": "r²SCAN+rVV10", "before_relaxation": {"source": "a guess, made by putting other elements into another crystal's structure, with its cell estimated from like compounds, by learned potentials and a fit to DFT's volumes", "space_group": "C2/m", "cell": {"a": 16.637, "b": 8.347, "c": 11.025, "beta": 121.46}, "sites": [["Fr", "4i", 0.0949, 0, 0.359], ["Fr", "4i", 0.3428, 0, 0.2121], ["Si", "4i", 0.344, 0, 0.7959], ["Te", "4i", 0.1834, 0, 0.767], ["Te", "4i", 0.3745, 0, 0.5981], ["Te", "8j", 0.0961, 0.2513, 0.0425]]}}, "values": {"formation_energy_eV_per_atom": -0.719, "energy_above_hull_meV_per_atom": 0, "band_gap_eV": 1.53, "gap_is_direct": false, "least_direct_gap_eV": 1.57, "density_g_per_cm3": 5.26, "volume_Å3_per_atom": 44.38, "magnetic_order": "none", "formation_energy_with_spin_orbit_eV_per_atom": -0.717, "band_gap_with_spin_orbit_eV": 1.43, "least_direct_gap_with_spin_orbit_eV": 1.52, "dimensions_of_bonding": 3, "is_polar": false, "nearest_neighbours_Å": {"Si–Te": 2.45, "Fr–Te": 3.89}, "neighbours": {"Fr1": "9 Te at 3.90 to 4.24 Å", "Fr2": "9 Te at 3.89 to 4.14 Å", "Si": "4 Te (1 at 2.45, 1 at 2.48 and 2 at 2.54 Å) [SiTe₄ tetrahedron, angles 96 to 126°]", "Te1": "1 Si at 2.48 Å and 5 Fr at 3.90 to 4.14 Å", "Te2": "1 Si at 2.45 Å and 5 Fr at 3.89 to 4.12 Å", "Te3": "1 Si at 2.54 Å, 1 Te at 2.77 Å (Si–Te–Te 101°) and 4 Fr at 4.01 to 4.24 Å"}, "lowest_mixture_of_other_formulas": [{"formula": "Fr4Si2Te7", "space_group": "C2/c", "share_of_atoms": 0.696, "formation_energy_eV_per_atom": -0.756, "structure_is_by_analogy": true}, {"formula": "FrSiTe3", "space_group": "Cc", "share_of_atoms": 0.179, "formation_energy_eV_per_atom": -0.556, "structure_is_by_analogy": true}, {"formula": "Fr2Te5", "space_group": "Cmcm", "share_of_atoms": 0.125, "formation_energy_eV_per_atom": -0.648, "structure_is_by_analogy": true}], "energy_above_that_mixture_meV_per_atom": -12}, "notes_on_the_results": {"notes": ["DFT reaches this structure both by itself and after a learned potential has taken the relaxation's first steps. No distortion of lower symmetry was looked for, except any that an order of spins or orbitals brings, so the crystal may be unstable against one.", "The formation energy is relative to bcc Fr (a calculated form, as the solid has never been made), diamond Si and trigonal Te.", "Another structure of this formula, one built by analogy with a form of Cs₂GeTe₄, in space group Pnma, lies 8 meV per atom above the crystal.", "The relaxed crystal is itself among the listed phases, one built by analogy with a form of Cs₂SiSe₄.", "No moments survive from a start with parallel spins.", "The band gap is indirect, from the zone-boundary point k = (1, 0, 0) to the zone-boundary point k = (1, 0, −0.5). The least direct gap lies at the zone-boundary point k = (1, 0, −0.5). Here k is in the reciprocal axes of the conventional cell."]}, "run_times": {"relaxation_and_ground_state": ["The learned potential PET-MAD, first guess at the structure, which DFT may not use (14 atoms): 17 s on 4 vCPUs (AMD EPYC).", "r²SCAN+rVV10 single point, 3 runs (14 atoms): from 88 s (12 k-points) to 4.3 min (16 k-points, spin-polarised) on 4 vCPUs (Intel Xeon), summing to 10 min.", "r²SCAN+rVV10 relaxation, 3 runs (14 atoms): from 66 s (12 k-points, 4 steps) to 3.8 min (16 k-points, 11 steps) on 16 vCPUs (Intel Xeon), summing to 6.2 min.", "r²SCAN+rVV10 single point with band energies, 2 runs (14 atoms, 18 k-points): 35 s (bands at 10 k-points) and 54 s (bands at 47 k-points) on 16 vCPUs (Intel Xeon).", "r²SCAN+rVV10+SOC single point with band energies, 2 runs (14 atoms, 12 k-points): 3.9 min (bands at 9 k-points) and 24 min (with a search for the band edges over many further k-points) on 16 vCPUs (Intel Xeon).", "Together these used 10 vCPU-hours."]}}